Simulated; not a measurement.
{"series": "Mo clusters on Si(100)-(2×1), with one Cl on each dimer atom", "what_changes": "the number of atoms", "about": "These values are gathered from the members' own records, and the series may have further members that aren't given here. A pair of members is compared in the methods that have both. The methods disagree on it if two put it in opposite orders, each by more than any stated margin, and it's otherwise too close to tell if one is within that margin. Signs are counted likewise. A percentage is null where the mean size is within the margin. Agreement between methods doesn't show that they're right.", "quantities": [{"quantity": "energy per atom over the bulk metal, in eV", "methods_and_checks": ["Slab DFT in our DFT code, on the lowest flat and heaped clusters that a search with learned potentials and DFT found. Each semilocal method relaxed those, and any hybrid's or VASP's values are single points. A positive binding is a gain. One that breaks or much stretches a bond of the slab counts as reacted, and is used only where no other was found, or where most clusters react. A cluster is heaped if an atom sits on top of others, or stands over 1.2 Å above one and clearly further from the slab, so an upright one counts. Any other is called flat, and can be tilted, puckered or even three-dimensional. Either may be a saddle. This method missed our own marks against measurements. In r²SCAN+rVV10, dimers' binding on metals had a median error of 47% (0.09 eV; always guessing the measured median gives 34%), too strong in 6 of 14, with the right sign in 10 of 11 changes over 0.1 eV. Lone atoms' binding, nearly all on metals, had a median error of 26% (0.53 eV; always guessing the measured median gives 15%), too strong in 21 of 26, with the right sign in 48 of 62 changes over 0.1 eV. Whether the flat cluster of six is the lower gave the observed wetting in 50 of 59 pairs, and wrongly said 'wets' in 9 and 'does not wet' in 0, while guessing that metals alone are wetted gets 50. No nitride, silica or passivated face was among these. The search can miss a form's lowest cluster, and the slab, its mesh or a sheet's cell can be too small. A search of twice the effort from another seed, on 25 random pairs whose surface mostly stays intact, ended over 0.1 eV lower for 8 of 129 structures and as much higher for 1 (by at most 1.2 eV, or 11% of that one's binding against free atoms). It found 6 forms that the first hadn't, and missed 3. With a denser mesh (and a metal one layer thicker) or a wider sheet, the binding per atom of 12 clusters of four against free atoms moved by at most 0.09 eV (2%). Heaped less flat moved by at most 0.11 eV (10% of its mean size), but for one case whose new search missed the lowest heap, by 2.0 eV."], "members": [{"member": "2 atoms", "note": "In rev-vdW-DF2 its lone adatom is another, from a wider search. The surface reacts, and a lower structure may well have been missed.", "r²SCAN+rVV10": 2.07, "PBEsol": 2.01, "rev-vdW-DF2": 1.98}, {"member": "3 atoms", "note": "In rev-vdW-DF2 its lone adatom is another, from a wider search. The surface reacts, and a lower structure may well have been missed.", "r²SCAN+rVV10": 1.65, "PBEsol": 1.57, "rev-vdW-DF2": 1.58}], "agreement": {"margin": 0.04, "all methods": {"on_each_member's_sign": {"agree": 2, "disagree": 0}, "on_each_pair's_order": {"agree": 1, "disagree": 0}}, "PBEsol against r²SCAN+rVV10": {"on_each_member's_sign": {"agree": 2, "disagree": 0}, "on_each_pair's_order": {"agree": 1, "disagree": 0}, "mean_difference": -0.07, "mean_absolute_difference_as_percent_of_the_mean_size": 3.8, "mean_absolute_difference_in_changes_between_members_as_percent_of_their_mean_size": 4.8}, "rev-vdW-DF2 against r²SCAN+rVV10": {"on_each_member's_sign": {"agree": 2, "disagree": 0}, "on_each_pair's_order": {"agree": 1, "disagree": 0}, "mean_difference": -0.08, "mean_absolute_difference_as_percent_of_the_mean_size": 4.3, "mean_absolute_difference_in_changes_between_members_as_percent_of_their_mean_size": 4.8}}}]}